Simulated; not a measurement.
{"material": "amorphous Si₇₆Sc₂₄ oxide", "family": "silicate, aluminate and oxynitride glasses", "design": {"Al": 0, "Mg": 0, "Sr": 0, "La": 0, "Y": 0, "Sc": 24, "Ta": 0, "Ti": 0, "nitrogen": 0}, "nominal_atomic_percent": {"Si": 26.39, "Sc": 8.33, "O": 65.28}, "method": "One small cell of this glass, which a learned potential quenched from the melt. r²SCAN in the DFT code relaxed the atoms without spin, in a cell whose volume the potential had set, and HSE06 was run on the result. A gap lies between a cell's highest filled and lowest empty levels at Γ, so tail and defect states count. The formation energy is from the elements' crystals and O₂ and N₂ molecules, with no correction. The quench is many orders of magnitude faster than any real melt's, and the glass has no hydrogen or pores, so a deposited film may be denser or lighter. This composition may crystallise or unmix when it is really melted.", "check_against_measurements": "None of these values has been checked against measurements.", "atoms_in_the_cell": {"O": 51, "Sc": 6, "Si": 21}, "shows_crystalline_order": false, "formation_energy_ev_per_atom": -3.065, "r2scan_gap_ev": 4.047, "hse06_gap_ev": 5.404, "relaxation": {"converged": true, "steps": 7, "energy_change_ev": -0.118, "largest_force_left_ev_per_angstrom": 0.048}, "structure_from_the_learned_potential": {"cubic_cell_side_angstrom": 10.451, "positions_angstrom": {"O": [[7.429, 10.447, 1.572], [2.636, 6.645, 7.842], [5.476, 8.908, 5.187], [6.045, 7.206, 3.166], [2.967, 8.734, 3.042], [5.522, 4.914, 1.791], [6.118, 9.464, 10.194], [7.748, 7.708, 1.108], [0.477, 9.974, 0.801], [0.826, 4.752, 3.609], [7.926, 8.881, 4.285], [7.032, 6.768, 5.515], [4.869, 8.058, 8.34], [4.289, 2.956, 7.931], [2.196, 9.309, 8.999], [4.794, 6.029, 6.532], [9.317, 4.679, 5.357], [3.069, 3.855, 10.146], [1.859, 0.629, 2.784], [7.8, 9.957, 6.709], [0.76, 3.194, 9.006], [5.078, 0.675, 6.626], [4.556, 0.71, 9.231], [9.164, 5.1, 7.91], [9.176, 0.754, 4.541], [6.677, 0.694, 4.555], [0.078, 7.455, 7.914], [9.562, 6.685, 10.045], [3.513, 7.687, 0.708], [1.346, 6.828, 2.016], [7.803, 7.308, 8.184], [5.636, 3.262, 10.185], [0.886, 4.417, 0.973], [5.539, 4.9, 4.364], [4.063, 0.443, 4.137], [8.508, 9.471, 9.68], [7.647, 5.022, 0.393], [1.018, 6.217, 5.764], [6.942, 2.612, 1.703], [8.944, 2.648, 7.099], [1.134, 3.508, 5.99], [9.944, 1.699, 1.952], [3.635, 6.211, 2.976], [4.206, 0.11, 1.489], [2.639, 0.905, 7.282], [1.718, 1.888, 0.583], [6.959, 4.368, 6.562], [1.807, 8.756, 6.484], [4.746, 5.44, 8.989], [9.421, 5.858, 2.104], [0.295, 0.094, 7.89]], "Sc": [[8.279, 1.398, 2.826], [6.884, 8.98, 8.161], [4.005, 9.121, 9.962], [5.716, 1.031, 0.595], [0.383, 2.239, 7.354], [0.054, 9.235, 9.545]], "Si": [[1.789, 9.98, 7.574], [9.195, 6.593, 8.442], [8.571, 4.145, 6.717], [6.089, 5.466, 5.781], [3.268, 10.308, 2.832], [4.394, 3.902, 9.268], [6.63, 7.949, 4.491], [8.044, 10.294, 5.17], [0.506, 4.743, 5.196], [5.266, 0.085, 5.124], [5.177, 5.809, 3.071], [6.521, 3.993, 0.951], [0.828, 0.921, 1.546], [2.862, 7.383, 2.136], [1.417, 7.214, 6.945], [4.16, 1.341, 7.789], [7.554, 9.211, 0.53], [4.267, 6.596, 7.942], [1.538, 3.355, 10.384], [8.557, 6.31, 0.835], [0.55, 5.427, 2.181]]}}, "structure_relaxed_by_dft": {"cubic_cell_side_angstrom": 10.451, "positions_angstrom": {"O": [[7.444, 10.429, 1.549], [2.627, 6.651, 7.847], [5.446, 8.933, 5.13], [6.016, 7.19, 3.163], [2.973, 8.768, 3.015], [5.453, 4.892, 1.79], [6.116, 9.401, 10.213], [7.76, 7.674, 1.12], [0.426, 10.028, 0.832], [0.872, 4.786, 3.62], [7.9, 8.868, 4.235], [6.984, 6.798, 5.53], [4.878, 8.024, 8.324], [4.275, 2.947, 7.936], [2.212, 9.328, 9.042], [4.756, 5.993, 6.511], [9.308, 4.704, 5.305], [3.077, 3.848, 10.169], [1.863, 0.669, 2.774], [7.796, 9.895, 6.686], [0.769, 3.267, 8.993], [5.084, 0.707, 6.582], [4.613, 0.68, 9.195], [9.234, 5.097, 7.857], [9.191, 0.687, 4.499], [6.702, 0.691, 4.548], [0.083, 7.481, 7.968], [9.544, 6.586, 10.058], [3.551, 7.668, 0.729], [1.355, 6.859, 1.994], [7.813, 7.246, 8.182], [5.632, 3.256, 10.169], [0.894, 4.428, 0.992], [5.573, 4.887, 4.358], [4.075, 0.49, 4.093], [8.514, 9.407, 9.688], [7.628, 4.974, 0.477], [0.991, 6.267, 5.778], [6.861, 2.564, 1.713], [8.968, 2.657, 7.036], [1.117, 3.565, 6.017], [9.938, 1.761, 2.005], [3.611, 6.217, 3.021], [4.195, 0.121, 1.453], [2.659, 0.904, 7.31], [1.667, 1.895, 0.548], [6.98, 4.387, 6.569], [1.804, 8.787, 6.521], [4.726, 5.429, 8.978], [9.433, 5.857, 2.131], [0.321, 0.135, 7.936]], "Sc": [[8.288, 1.384, 2.836], [6.929, 8.92, 8.154], [4.023, 9.072, 9.97], [5.73, 0.999, 0.569], [0.407, 2.295, 7.362], [0.079, 9.298, 9.582]], "Si": [[1.802, 9.999, 7.619], [9.224, 6.564, 8.454], [8.598, 4.159, 6.676], [6.09, 5.468, 5.784], [3.268, 10.344, 2.81], [4.381, 3.889, 9.267], [6.6, 7.952, 4.473], [8.045, 10.254, 5.146], [0.502, 4.787, 5.199], [5.273, 0.109, 5.084], [5.154, 5.797, 3.084], [6.469, 3.958, 0.979], [0.814, 0.973, 1.567], [2.875, 7.39, 2.159], [1.402, 7.249, 6.967], [4.187, 1.334, 7.776], [7.553, 9.169, 0.533], [4.25, 6.573, 7.923], [1.531, 3.382, 10.38], [8.551, 6.268, 0.858], [0.566, 5.453, 2.192]]}}, "run_times": ["a learned potential's quench at 7 K/ps in LAMMPS, 4 melts to a run, 4 runs (398 to 403 atoms): 2,810 to 4,871 s each on 4 vCPUs (AMD EPYC, Intel Xeon).", "a learned potential's quench of 6 small cells in LAMMPS (78 atoms): 222 s on 4 vCPUs (AMD EPYC).", "r²SCAN relaxation, 6 runs (78 to 83 atoms): 38 to 74 s each on 16 vCPUs (AMD EPYC, Intel Xeon).", "r²SCAN single point, 6 runs (78 to 83 atoms): 7 to 10 s each on 16 vCPUs (AMD EPYC, Intel Xeon).", "HSE06 single point, 6 runs (78 to 83 atoms): 12 to 25 s each on 16 vCPUs (AMD EPYC)."]}